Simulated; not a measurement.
{"formula": "ScHfNi2Sb2", "space_group": "I-42d", "property": "Bader charges", "method": {"name": "r²SCAN, with Bader's analysis of the density", "program": "our DFT code", "known_error": "In our tests on over 100 crystals, our DFT code's and VASP's mean charges of an element differed by 0.01 e in the median, and by about 0.3 e at most, in perchlorates, where our DFT code's match a calculation with all the electrons."}, "notes": ["A Bader charge is not an oxidation state: in a salt it's usually smaller, and in an alloy it also counts how the atoms share the space.", "Our own script averages the atoms' charges, and gives any maximum of the density on a bond between two like atoms of a non-metal or metalloid to those atoms.", "Electrons between the atoms, as in an electride, count as an atom's unless the density has a maximum there.", "The values leave out spin–orbit coupling."], "structure": {"cell": {"a": 6.073, "c": 12.15}, "sites": [["Sc", "4a", 0, 0, 0], ["Hf", "4b", 0, 0, 0.5], ["Ni", "8d", 0.2581, 0.25, 0.125], ["Sb", "8c", 0, 0, 0.2479]], "relaxed_in": "r²SCAN", "starting_structure": "a guess, made by putting other elements into another crystal's structure, and relaxing or resizing it with learned potentials"}, "values": {"mean_charges_e": {"Sc": 1.52, "Hf": 1.58, "Ni": -0.86, "Sb": -0.68}, "mean_basin_volumes_Å3": {"Sc": 11.4, "Hf": 14.9, "Ni": 15.9, "Sb": 27.0}}, "ground_state": {"method": "r²SCAN", "program": "our DFT code", "energy_above_hull_meV_per_atom": 14, "magnetic_order": "none"}, "run_times": {"this_property": ["Our DFT code, r²SCAN single point with Bader charges (12 atoms, 392 k-points): 61 s on 4 vCPUs (AMD EPYC)."]}}